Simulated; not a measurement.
{"title": "Diffusion of He through RuO₂, as an interstitial", "series": ["He in conducting borides, oxides and phosphides, between the sites", "Light impurities in RuO₂, between the sites"], "method": "Plane-wave PAW DFT in VASP 6.6.1, in a neutral periodic cell of the ideal crystal, of fixed size, with no spin–orbit coupling. The supercells have no spin, though PBEsol tested the guest's main structures for a moment. The learned potentials PET-MAD-S 1.6 and PET-OMAD-S 1.0 proposed structures and shaped the optimiser's steps, and give none of the values. r²SCAN relaxed them with quicker settings: a coarse 2×2×2 k-mesh, a smearing of 0.2 eV, a cutoff of 400 eV, and softer PAW datasets, some with fewer semicore shells. Those also gave the guest's force constants, by central differences with the host held still. Its final energies are single points at 500 eV, with the recommended or harder datasets, on a 5×5×5 mesh in the coarse mesh's density (Harris's energy), extrapolated from a smearing of 0.1 eV to none. For those each structure was given any symmetry that it had within 0.1 Å, and stretched to those datasets' lattice, which was relaxed at 800 eV. r²SCAN+rVV10, PBEsol and RPBE gave single points at those structures on the coarse mesh, stretched to each one's own lattice (for r²SCAN+rVV10 only to first order, by the pressure), and take r²SCAN's correction for the mesh and its force constants. Each relaxed its own gases and elements.", "search": "Between them the potentials found 13 forms and tried 34 paths. r²SCAN's runs on those that could matter numbered 4 for single points, 2 for relaxations and 2 for searches for saddles. Each new saddle that converged was followed down to its ends. Twenty random cases were searched again, harder and from another seed but with the same potentials. They gave no path that was over 0.02 eV (1%) lower. The guest may push out a host atom that stays near, but the crystal has no other defect. In a real film, grain boundaries are often much faster than the lattice.", "definitions": "A migration barrier is the highest saddle of the lowest path found on which the guest can travel without end in those directions, over its lowest form. Directions are on the conventional cell's three axes. The diffusivity is a lone interstitial's, from harmonic transition-state theory for each hop found, summed over the crystal's network of them. It counts only the guest's own vibrations, and leaves out the host's, tunnelling, recrossing, expansion, melting and changes of phase. The theory fails where a barrier is under a few kT, and an error of 0.1 eV is 0.75 decades at 400 °C. The activation energy and D₀ are those of the tangent to ln D against 1/kT. The permeability is the interstitials' steady flux times a film's thickness, with 1 bar of each named gas on one side and no guest on the other. It assumes a dilute solution, surfaces in equilibrium with the gases, and that no compound of the guest forms, so under a reactive gas it's only a coefficient, to be scaled down to the guest's real activity. A relaxation volume is the defect's swelling of the crystal at a fixed shape: the rise in the cell's pressure times its volume, over the bulk modulus for an even scaling of the perfect crystal. A free crystal's can differ much where the crystal is anisotropic or its atoms shift under pressure, and a small one even in sign. The strain energy is roughly what the even swelling would release, and hasn't been taken off.", "known_errors": "We found no sound measurement for this sort of guest and host, so these values are unchecked. In tests, a still finer mesh moved barriers by up to 0.04 eV (3%) in eight cases, harder datasets at 600 eV by up to 0.01 eV (1%) in six, and a self-consistent density by as much in five. The fine mesh's own correction can be 0.2 eV (about 10%), so the path that the coarse one chose may not be quite the lowest. The cell's size wasn't tested. Relaxation volumes come from the coarse mesh, and were up to 12% off for five interstitials, and probably about 20% for copper's vacancy, though one doubtful test gave 50%. A hop that seemed to lie well under the highest had only one single point, which can miss its top.", "doubts": ["In tests with spin in another program, r²SCAN gave this crystal moments, alone or around a vacancy, which are probably an error of that functional. These runs leave them out.", "Some of these results are doubtful; see the notes after them."], "host": {"name": "RuO₂", "structure": "rutile", "space_group": "P4_2/mnm (136)", "r²SCAN lattice constants, Å": [4.482, 4.482, 3.11], "r²SCAN bulk modulus, under a uniform stretch with no relaxation, GPa": 290, "supercell": "144 sites, about 13 Å or more from their images", "formation energy, eV per atom": {"r²SCAN": -1.17, "r²SCAN+rVV10": -1.22, "PBEsol": -1.11, "RPBE": -0.84}, "r²SCAN mean Bader charges, e": {"Ru": 1.82, "O": -0.91}}, "traps": "In r²SCAN, the O vacancy binds this guest by 1.48 eV. In r²SCAN, the Ru vacancy binds this guest by 1.53 eV. Such traps lower the effective diffusivity, but not the steady permeation by interstitials.", "values": {"migration barrier along [0 0 1], eV": {"static": {"r²SCAN": 0.08, "r²SCAN+rVV10": 0.09, "PBEsol": 0.07, "RPBE": 0.05}, "with zero-point energies": {"r²SCAN": 0.07, "r²SCAN+rVV10": 0.08, "PBEsol": 0.06, "RPBE": 0.04}}, "migration barrier in all three dimensions, eV": {"static": {"r²SCAN": 1.54, "r²SCAN+rVV10": 1.58, "PBEsol": 1.5, "RPBE": 1.42}, "with zero-point energies": {"r²SCAN": 1.56, "r²SCAN+rVV10": 1.6, "PBEsol": 1.52, "RPBE": 1.44}}, "agreement": "r²SCAN, r²SCAN+rVV10, PBEsol and RPBE put the lowest static barrier from 0.05 to 0.09 eV, a spread of 50% of r²SCAN's value.", "diffusivity in the fastest direction": {"direction, in r²SCAN at 400 °C": "along [0 0 1]", "log₁₀ D, with D in m²/s": {"100 °C": {"r²SCAN": -8.0, "r²SCAN+rVV10": -8.1, "PBEsol": -7.8, "RPBE": -7.5}, "400 °C": {"r²SCAN": -7.5, "r²SCAN+rVV10": -7.5, "PBEsol": -7.4, "RPBE": -7.2}, "800 °C": {"r²SCAN": -7.2, "r²SCAN+rVV10": -7.3, "PBEsol": -7.2, "RPBE": -7.1}}, "activation energy at 400 °C, eV": {"r²SCAN": 0.08, "r²SCAN+rVV10": 0.09, "PBEsol": 0.07, "RPBE": 0.05}, "log₁₀ D₀ at 400 °C, with D₀ in m²/s": {"r²SCAN": -6.8, "r²SCAN+rVV10": -6.8, "PBEsol": -6.8, "RPBE": -6.8}}, "diffusivity in the slowest direction": {"direction, in r²SCAN at 400 °C": "within the (0 0 1) plane", "log₁₀ D, with D in m²/s": {"100 °C": {"r²SCAN": -27.7, "r²SCAN+rVV10": -28.3, "PBEsol": -27.2, "RPBE": -26.1}, "400 °C": {"r²SCAN": -18.3, "r²SCAN+rVV10": -18.6, "PBEsol": -18.0, "RPBE": -17.4}, "800 °C": {"r²SCAN": -14.0, "r²SCAN+rVV10": -14.2, "PBEsol": -13.8, "RPBE": -13.4}}, "activation energy at 400 °C, eV": {"r²SCAN": 1.55, "r²SCAN+rVV10": 1.6, "PBEsol": 1.52, "RPBE": 1.44}, "log₁₀ D₀ at 400 °C, with D₀ in m²/s": {"r²SCAN": -6.7, "r²SCAN+rVV10": -6.7, "PBEsol": -6.7, "RPBE": -6.7}}, "log₁₀ of the permeability in the fastest direction, in atoms m⁻¹ s⁻¹": {"under He": {"100 °C": {"r²SCAN": -15.4, "r²SCAN+rVV10": -14.8, "PBEsol": -14.2, "RPBE": -17.1}, "400 °C": {"r²SCAN": -1.5, "r²SCAN+rVV10": -1.2, "PBEsol": -0.8, "RPBE": -2.4}, "800 °C": {"r²SCAN": 4.9, "r²SCAN+rVV10": 5.1, "PBEsol": 5.3, "RPBE": 4.3}}}}, "the lowest form, in r²SCAN": {"form": "The guest lies 1.63 Å from the nearest site, which is one of O.", "guest's nearest atoms' distances, Å": {"O": [1.89, 1.89, 2.23, 2.23, 2.23, 2.23], "Ru": [2.31, 2.31]}, "guest's Bader charge, e": -0.05, "guest's Bader volume, Å³": 4.2, "quanta of the guest's vibrations, meV": [33, 65, 130], "relaxation volume, Å³": 2.2, "strain energy of the fixed cell, eV": 0.0, "atoms around the guest (x y z from it, Å)": "O -1.06 1.56 0.00; O 1.06 -1.56 0.00; O 1.36 0.87 -1.54; O -1.36 -0.87 -1.54; O 1.36 0.87 1.54; O -1.36 -0.87 1.54; Ru -2.31 0.01 0.00; Ru 2.31 -0.01 0.00; Ru -0.03 2.26 -1.55; Ru 0.03 -2.26 -1.55; Ru -0.03 2.26 1.55; Ru 0.03 -2.26 1.55; O 0.86 3.13 0.00; O -0.86 -3.13 0.00"}, "the highest saddle for travel along [0 0 1], in r²SCAN": {"on a hop in which": "the guest moves 1.56 Å", "form": "The guest lies 1.8 Å from the nearest site, which is one of O.", "guest's nearest atoms' distances, Å": {"O": [1.94, 1.94, 1.94, 1.94], "Ru": [2.42, 2.42, 2.42, 2.42]}, "guest's Bader charge, e": -0.05, "guest's Bader volume, Å³": 4.2, "quanta of the guest's vibrations across the path, meV": [107, 107], "relaxation volume, Å³": 2.6, "strain energy of the fixed cell, eV": 0.0, "atoms around the guest (x y z from it, Å)": "O 1.48 0.98 -0.79; O -1.48 -0.98 -0.79; O -0.98 1.48 0.79; O 0.98 -1.48 0.79; Ru 0.00 2.29 -0.78; Ru 0.00 -2.29 -0.78; Ru -2.29 0.00 0.78; Ru 2.29 0.00 0.78; O 0.87 -1.36 -2.31; O -0.87 1.36 -2.31; O 1.36 0.87 2.31; O -1.36 -0.87 2.31; Ru 2.26 0.02 -2.33; Ru -2.26 -0.02 -2.33; Ru -0.02 2.26 2.33; Ru 0.02 -2.26 2.33; O -3.14 0.86 -0.78; O 3.14 -0.86 -0.78; O 0.86 3.14 0.78; O -0.86 -3.14 0.78"}, "the highest saddle for travel in all three dimensions, in r²SCAN": {"on a hop in which": "the guest moves 3.17 Å", "form": "The guest lies 1.68 Å from the nearest site, which is one of O.", "guest's nearest atoms' distances, Å": {"O": [1.81, 1.81, 1.92, 1.92], "Ru": [1.99, 2.1, 2.1]}, "guest's Bader charge, e": -0.05, "guest's Bader volume, Å³": 3.4, "quanta of the guest's vibrations across the path, meV": [132, 134], "relaxation volume, Å³": 5.0, "strain energy of the fixed cell, eV": 0.01, "atoms around the guest (x y z from it, Å)": "O -0.48 0.48 -1.68; O -0.48 0.48 1.68; O 1.91 -0.13 0.00; O 0.13 -1.91 0.00; Ru -1.40 1.40 0.00; Ru 0.96 -0.96 -1.60; Ru 0.96 -0.96 1.60; O 0.03 2.70 0.00; O -2.70 -0.03 0.00; Ru 3.18 1.31 0.00; Ru -1.31 -3.18 0.00"}, "path": {"about": "These hops can be repeated without end, with any steps between forms that differ by under 0.35 Å, which are taken to have no barrier and aren't listed. Energies here are r²SCAN's with the quicker settings, which can be 0.1 eV or more off, over form A, which is the lowest. A form with no energy wasn't fully relaxed in DFT, and its shape may be a learned potential's.", "forms": {"A": {"energy, eV": 0.0, "form": "The guest lies 1.63 Å from the nearest site, which is one of O.", "guest's nearest atoms' distances, Å": {"O": [1.89, 1.89, 2.23, 2.23, 2.23, 2.23], "Ru": [2.31, 2.31]}}}, "hops": [{"from": "A", "to": "A", "in which": "the guest moves 1.56 Å", "top, eV": 0.08}]}, "notes_on_the_results": {"doubts": ["With zero-point energies the barrier is under 2 kT at 400 °C, so the diffusivities are only rough."]}, "run_times": ["a perfect crystal, relaxed in r²SCAN in VASP, 3 runs (2 to 6 atoms): 171 to 613 s each on 32 vCPUs (AMD EPYC).", "a perfect crystal, relaxed in PBEsol in VASP, 2 runs (2 to 6 atoms): 61 to 317 s each on 32 vCPUs (AMD EPYC).", "a perfect crystal, relaxed in RPBE in VASP, 2 runs (2 to 6 atoms): 104 to 444 s each on 32 vCPUs (AMD EPYC).", "a perfect crystal, relaxed in r²SCAN+rVV10 in VASP, 2 runs (2 to 6 atoms): 169 to 562 s each on 32 vCPUs (AMD EPYC, Intel Xeon).", "a reference gas, relaxed in r²SCAN in VASP, with its vibrations, 2 runs (1 to 2 atoms): 48 to 478 s each on 16 vCPUs (AMD EPYC).", "a reference gas, relaxed in PBEsol in VASP, with its vibrations, 2 runs (1 to 2 atoms): 33 to 297 s each on 16 vCPUs (AMD EPYC).", "a reference gas, relaxed in RPBE in VASP, with its vibrations, 2 runs (1 to 2 atoms): 43 to 297 s each on 16 vCPUs (AMD EPYC).", "a reference gas, relaxed in r²SCAN+rVV10 in VASP, with its vibrations, 2 runs (1 to 2 atoms): 65 to 1,077 s each on 16 vCPUs (AMD EPYC).", "single points in r²SCAN and r²SCAN+rVV10 in VASP, with Bader charges by critic2, and r²SCAN's levels on the fine mesh, 4 runs (144 to 145 atoms): 7,766 to 14,421 s each on 32 vCPUs (AMD EPYC, Intel Xeon).", "a PBEsol single point in VASP, on the coarse mesh, 4 runs (144 to 145 atoms): 1,091 to 1,818 s each on 16 vCPUs (AMD EPYC, Intel Xeon).", "a RPBE single point in VASP, on the coarse mesh, 4 runs (144 to 145 atoms): 1,552 to 2,578 s each on 16 vCPUs (AMD EPYC).", "a search for forms and paths with the learned potential PET-MAD-S 1.6, which only proposes structures (145 atoms): 1,321 s on 8 vCPUs (AMD EPYC).", "a search for forms and paths with the learned potential PET-OMAD-S 1.0, which only proposes structures (145 atoms): 498 s on 8 vCPUs (AMD EPYC).", "the choice of the next runs, with any further paths from the learned potential PET-MAD-S 1.6, 3 runs: 2 to 3 s each on 4 vCPUs (AMD EPYC, Intel Xeon).", "a r²SCAN single point in VASP, to screen a proposed structure, 4 runs (145 atoms): 1,024 to 2,072 s each on 16 vCPUs (AMD EPYC).", "a r²SCAN relaxation in VASP, with the guest's force constants, 2 runs (145 atoms): 2,843 to 5,381 s each on 32 vCPUs (AMD EPYC, Intel Xeon).", "a r²SCAN search for a saddle in VASP, with the guest's force constants and a descent to its ends, 2 runs (145 atoms): 4,348 to 5,089 s each on 32 vCPUs (AMD EPYC).", "PBEsol single points in VASP, with and without spin, 2 runs (145 atoms): 2,564 to 2,618 s each on 16 vCPUs (AMD EPYC, Intel Xeon)."]}